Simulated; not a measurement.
{"formula": "LaRh2O5", "space_group": "Pnma", "property": "plasma frequency and Fermi velocity", "method": {"name": "r²SCAN", "program": "The DFT code and BoltzTraP2 26.3.1", "known_error": "In our tests on 28 metals, its plasma frequencies missed the measured ones by 13% in the median and were mostly too high, most of all in the magnets Fe and FeSn, at 1.7 and 2.6 times the measured."}, "notes": ["BoltzTraP2 interpolated the bands from 13000 irreducible k-points. The sums over the Fermi surface are at 300 K, without spin–orbit coupling. The plasma frequency is Drude's, unscreened. All electrons are taken to have one mean free path λ, which isn't calculated. Correlations that make electrons heavier are left out.", "These are the figures of the magnetic order that is given, and can change much with that order.", "The remaining notes are on the crystal's structure and ground state.", "Without a U, r²SCAN can turn an insulating oxide or halide with moments into a metal.", "r²SCAN can give a metal moments that are too large, or that the real one lacks, and can choose the wrong order."], "caution": "Some of these results are doubtful; see the notes after them.", "structure": {"cell": {"a": 7.276, "b": 10.053, "c": 5.139}, "sites": [["La", "4c", 0.2378, 0.25, 0.1787], ["Rh", "8d", 0.0791, 0.5586, 0.252], ["O", "4c", 0.3893, 0.25, 0.6051], ["O", "8d", 0.0221, 0.1168, 0.409], ["O", "8d", 0.1677, 0.0455, 0.9232]], "relaxed_in": "r²SCAN", "starting_structure": "a guess, made by putting other elements into another crystal's structure, and relaxing or resizing it with learned potentials"}, "values": {"plasma_frequency_eV": 0.87, "rms_fermi_velocity_1e5_m_per_s": 1.24, "resistivity_times_mean_free_path_1e-16_ohm_m2": 86.1, "lowest_plasma_frequency_eV": 0.59, "highest_plasma_frequency_eV": 1.06, "resistivity_times_mean_free_path_along_best_axis_1e-16_ohm_m2": 62.5, "resistivity_times_mean_free_path_along_worst_axis_1e-16_ohm_m2": 156, "spin_polarisation_of_current_percent": -100}, "ground_state": {"method": "r²SCAN", "program": "dft", "energy_above_hull_meV_per_atom": 4, "magnetic_order": "ferromagnetic"}, "notes_on_the_results": {"notes": ["The plasma frequency is 1.06 eV along b, 0.91 along a and 0.59 along c, with a root mean square of 0.87.", "The resistivity times λ is 62.5 × 10⁻¹⁶ Ω m² along b, 80.3 along a and 156 along c, with a harmonic mean of 86.1.", "The mean plasma frequency is 0.04 eV for the majority spin and 0.87 eV for the minority spin, which add in squares. In these sums the two spins have 0.00 and 0.22 states per eV and atom. With one relaxation time, the current's spin polarisation is 100%, in favour of the minority spin.", "In this method it has few carriers, whose number rests on a slight overlap of the bands, so these figures are only rough."]}, "run_times": {"this_property": ["r²SCAN single point with band energies, 67 runs (32 atoms, 256 k-points, spin-polarised): from 70 s (bands at 351 k-points) to 6.0 min (bands at 346 k-points) on 16 vCPUs, summing to 3.2 h.", "BoltzTraP2, band interpolation and Boltzmann transport, 5 runs (32 atoms): from 3 s (16 bands, 48 irreducible k-points) to 20 s (17 bands, 1,729 irreducible k-points) on 4 vCPUs (Intel Xeon), summing to 35 s.", "BoltzTraP2, band interpolation and Boltzmann transport, 2 runs (32 atoms, 17 bands): 81 s (4,810 irreducible k-points) and 8.9 min (13,000 irreducible k-points) on 32 vCPUs.", "Together these used 57 vCPU-hours."]}}